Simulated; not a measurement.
{"series": "Ideal strengths of D0a Ag3Sn", "what_changes": "the load", "about": "These values are gathered from the members' own records, and the series may have further members that aren't given here. A pair of members is compared in the methods that have both. The methods disagree on it if two put it in opposite orders, each by more than any stated margin, and it's otherwise too close to tell if one is within that margin. Signs are counted likewise. A percentage is null where the mean size is within the margin. Agreement between methods doesn't show that they're right.", "quantities": [{"quantity": "the peak stress, in GPa", "methods_and_checks": [{"for": ["tension along [0 0 1]", "tension along [0 1 0]", "tension along [1 0 0]"], "about": "The ideal strength is the first peak of the true stress against the engineering strain, along a path that keeps the cell's periodicity and the symmetry that the load leaves. It is an upper bound for a crystal with no defects, and real ones usually fail far below it. Each functional followed its own path in VASP 6.6.1 (a patched build). On the cases calculated so far, the main method missed its check against published measurements, most of them taken from abstracts or at second hand: the limit in tension should be at least the strength of the best whiskers, nanowires and sheets, and was 2.4 times that at the median of 31 axes. But it was over 10% below in 5, mostly fcc metals along [1 1 0], whose measurements are themselves doubtful. Over all, the order was right in 84% of the pairs whose measurements differ by over 30%."}, {"for": ["shear on (0 0 1) along [0 1 0]", "shear on (0 1 0) along [0 0 1]", "shear on (0 1 0) along [1 0 0]"], "about": "The ideal strength is the first peak of the true stress against the engineering strain, along a path that keeps the cell's periodicity and the symmetry that the load leaves. It is an upper bound for a crystal with no defects, and real ones usually fail far below it. Each functional followed its own path in VASP 6.6.1 (a patched build). On the cases calculated so far, the main method missed its check against published measurements, most of them taken from abstracts or at second hand: a crystal's lowest limit in shear differed from the stress at an indenter's first pop-in by 38% (1.9 GPa) at the median of 22 crystals, and was the higher in 12, and the order was right in 83% of the pairs whose measurements differ by over 30%."}], "members": [{"member": "tension along [0 0 1]", "note": "In r²SCAN the path becomes unstable at about 16.4% strain and 4.78 GPa, which is 98% of its highest stress, by a long elastic wave that runs along about (1, 0, 0) in x, y and z and moves the atoms along (0, 0, 1). Beyond that the crystal would leave this path. It may fail there, or turn into a less symmetric form that carries more, which wasn't followed.", "r2SCAN": 4.9, "PBEsol": 5.64, "RPBE": 3.85}, {"member": "tension along [0 1 0]", "note": "In r²SCAN the path becomes unstable at about 10.8% strain and 5.06 GPa, which is 79% of its highest stress, by a soft phonon at Γ. Beyond that the crystal would leave this path. It may fail there, or turn into a less symmetric form that carries more, which wasn't followed. In r²SCAN the structure changes abruptly, or the stress dips, just past 17.5% strain and 5.88 GPa, so its highest stress may be another form's.", "r2SCAN": 6.37, "PBEsol": 8.02, "RPBE": 4.72}, {"member": "tension along [1 0 0]", "r2SCAN": 2.75, "PBEsol": 3.17, "RPBE": 2.12}, {"member": "shear on (0 0 1) along [0 1 0]", "r2SCAN": 2.47, "PBEsol": 2.78, "RPBE": 1.86}, {"member": "shear on (0 1 0) along [0 0 1]", "r2SCAN": 2.2, "PBEsol": 2.48, "RPBE": 1.68}, {"member": "shear on (0 1 0) along [1 0 0]", "r2SCAN": 2.66, "PBEsol": 2.74, "RPBE": 1.94}], "agreement": {"margin": 0.2, "all methods": {"on_each_member's_sign": {"agree": 6, "disagree": 0}, "on_each_pair's_order": {"agree": 12, "disagree": 0, "too_close_to_tell": 3}}, "PBEsol against r2SCAN": {"on_each_member's_sign": {"agree": 6, "disagree": 0}, "on_each_pair's_order": {"agree": 13, "disagree": 0, "too_close_to_tell": 2}, "mean_difference": 0.58, "mean_absolute_difference_as_percent_of_the_mean_size": 16.3, "mean_absolute_difference_in_changes_between_members_as_percent_of_their_mean_size": 33.1}, "RPBE against r2SCAN": {"on_each_member's_sign": {"agree": 6, "disagree": 0}, "on_each_pair's_order": {"agree": 12, "disagree": 0, "too_close_to_tell": 3}, "mean_difference": -0.863, "mean_absolute_difference_as_percent_of_the_mean_size": 24.3, "mean_absolute_difference_in_changes_between_members_as_percent_of_their_mean_size": 25.0}}}, {"quantity": "the strain at the peak, in per cent", "methods_and_checks": [{"for": ["tension along [0 0 1]", "tension along [0 1 0]", "tension along [1 0 0]"], "about": "The ideal strength is the first peak of the true stress against the engineering strain, along a path that keeps the cell's periodicity and the symmetry that the load leaves. It is an upper bound for a crystal with no defects, and real ones usually fail far below it. Each functional followed its own path in VASP 6.6.1 (a patched build). On the cases calculated so far, the main method missed its check against published measurements, most of them taken from abstracts or at second hand: the limit in tension should be at least the strength of the best whiskers, nanowires and sheets, and was 2.4 times that at the median of 31 axes. But it was over 10% below in 5, mostly fcc metals along [1 1 0], whose measurements are themselves doubtful. Over all, the order was right in 84% of the pairs whose measurements differ by over 30%."}, {"for": ["shear on (0 0 1) along [0 1 0]", "shear on (0 1 0) along [0 0 1]", "shear on (0 1 0) along [1 0 0]"], "about": "The ideal strength is the first peak of the true stress against the engineering strain, along a path that keeps the cell's periodicity and the symmetry that the load leaves. It is an upper bound for a crystal with no defects, and real ones usually fail far below it. Each functional followed its own path in VASP 6.6.1 (a patched build). On the cases calculated so far, the main method missed its check against published measurements, most of them taken from abstracts or at second hand: a crystal's lowest limit in shear differed from the stress at an indenter's first pop-in by 38% (1.9 GPa) at the median of 22 crystals, and was the higher in 12, and the order was right in 83% of the pairs whose measurements differ by over 30%."}], "members": [{"member": "tension along [0 0 1]", "note": "In r²SCAN the path becomes unstable at about 16.4% strain and 4.78 GPa, which is 98% of its highest stress, by a long elastic wave that runs along about (1, 0, 0) in x, y and z and moves the atoms along (0, 0, 1). Beyond that the crystal would leave this path. It may fail there, or turn into a less symmetric form that carries more, which wasn't followed.", "r2SCAN": 20.0, "PBEsol": 18.6, "RPBE": 22.5}, {"member": "tension along [0 1 0]", "note": "In r²SCAN the path becomes unstable at about 10.8% strain and 5.06 GPa, which is 79% of its highest stress, by a soft phonon at Γ. Beyond that the crystal would leave this path. It may fail there, or turn into a less symmetric form that carries more, which wasn't followed. In r²SCAN the structure changes abruptly, or the stress dips, just past 17.5% strain and 5.88 GPa, so its highest stress may be another form's.", "r2SCAN": 37.5, "PBEsol": 30.0, "RPBE": 27.5}, {"member": "tension along [1 0 0]", "r2SCAN": 9.3, "PBEsol": 10.0, "RPBE": 9.4}, {"member": "shear on (0 0 1) along [0 1 0]", "r2SCAN": 12.2, "PBEsol": 12.0, "RPBE": 11.5}, {"member": "shear on (0 1 0) along [0 0 1]", "r2SCAN": 10.5, "PBEsol": 11.6, "RPBE": 10.5}, {"member": "shear on (0 1 0) along [1 0 0]", "r2SCAN": 12.1, "PBEsol": 12.0, "RPBE": 12.2}], "agreement": {"margin": 2.0, "all methods": {"on_each_member's_sign": {"agree": 6, "disagree": 0}, "on_each_pair's_order": {"agree": 9, "disagree": 0, "too_close_to_tell": 6}}, "PBEsol against r2SCAN": {"on_each_member's_sign": {"agree": 6, "disagree": 0}, "on_each_pair's_order": {"agree": 9, "disagree": 0, "too_close_to_tell": 6}, "mean_difference": -1.23, "mean_absolute_difference_as_percent_of_the_mean_size": 10.8, "mean_absolute_difference_in_changes_between_members_as_percent_of_their_mean_size": 29.1}, "RPBE against r2SCAN": {"on_each_member's_sign": {"agree": 6, "disagree": 0}, "on_each_pair's_order": {"agree": 11, "disagree": 0, "too_close_to_tell": 4}, "mean_difference": -1.33, "mean_absolute_difference_as_percent_of_the_mean_size": 13.2, "mean_absolute_difference_in_changes_between_members_as_percent_of_their_mean_size": 38.3}}}]}